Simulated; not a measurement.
{"formula": "Fr2SnTe2Se", "space_group": "C2/m", "property": "orbital make-up of the electronic states", "method": {"name": "r²SCAN+rVV10, with Löwdin's projections of the states", "program": "our DFT code", "known_error": "In our tests on 61 crystals, our DFT code and VASP agreed within 0.05 eV on a centre and 1 point on a share nine times in ten, but another choice of orbitals often changes a share by 10 to 60% of itself, and typically moves a centre by 0.1 eV, or by 0.3 for an early metal's d and 0.7 for a metal's p."}, "notes": ["Our DFT code projects the states on free atoms' orbitals, made orthogonal by Löwdin's method, and our own script averages over energy, so counts and shares are approximate.", "A shell's centre is the mean energy of the middle 80% of its filled states, over all its element's atoms, and its marks are the means around their 10% and 90% points. Its count includes its share of the bonds, so a formally empty shell has one too.", "Energies are from the valence-band top, and states are counted down to −17 eV. A shell may have gaps between its marks, so its centre is a mean and needn't be a level. Weight in a distant band can pull a mark far out, and the centre too.", "The shares of the highest filled and the lowest empty state are means over any states that are degenerate with them. Those within 0.3 eV can differ, since a flatter band nearby can outweigh that state.", "The rest of the states lies in shells that aren't named, such as most elements' outer s, or in no orbital, as between the atoms. Most metals' empty p shells aren't projected on, so their neighbours' counts and shares take in part of that weight.", "These states are calculated without spin–orbit coupling, which would split Se 4p, Sn 5p and Te 5p.", "The remaining notes are on the crystal's structure and ground state.", "Nearly all the compounds of Fr from which the hull is built are copies of like elements' compounds, so a missing competing phase is likelier than usual.", "The gap in r²SCAN+rVV10 is typically 20 to 30% too narrow, by our tests.", "With spin–orbit coupling a gap in r²SCAN+rVV10 is usually too narrow, so it needn't be nearer the real one than the gap without."], "structure": {"cell": {"a": 15.312, "b": 7.835, "c": 11.184, "beta": 124.94}, "sites": [["Fr", "4i", 0.0903, 0, 0.351], ["Fr", "4i", 0.2813, 0, 0.1606], ["Sn", "4i", 0.3878, 0, 0.8147], ["Te", "4i", 0.1913, 0, 0.7559], ["Te", "4i", 0.4067, 0, 0.5901], ["Se", "4g", 0, 0.2536, 0]], "relaxed_in": "r²SCAN+rVV10", "starting_structure": "a guess, made by putting other elements into another crystal's structure, with its cell estimated from like compounds, by learned potentials and a fit to DFT's volumes"}, "values": {"filled_shells": {"Sn 5s": {"electrons_per_atom": 1.3, "centre_eV": -7.51, "lower_mark_eV": -12.0, "upper_mark_eV": -5.7}, "Sn 5p": {"electrons_per_atom": 2.2, "centre_eV": null, "lower_mark_eV": null, "upper_mark_eV": -1.8}, "Te 5s": {"electrons_per_atom": 1.8, "centre_eV": -9.72, "lower_mark_eV": -10.5, "upper_mark_eV": -6.1}, "Te 5p": {"electrons_per_atom": 4.8, "centre_eV": -0.83, "lower_mark_eV": -3.3, "upper_mark_eV": -0.2}, "Se 4p": {"electrons_per_atom": 4.7, "centre_eV": -2.06, "lower_mark_eV": -4.9, "upper_mark_eV": -0.6}}, "shares_within_0.3_eV_of_the_valence_band_top_percent": {"Te 5p": 89, "Se 4p": 6, "Sn 5p": 1, "the rest": 4}, "shares_within_0.3_eV_of_the_conduction_band_bottom_percent": {"Te 5p": 31, "Sn 5s": 30, "Se 4p": 22, "Sn 5p": 4, "Te 5s": 1, "the rest": 11}, "shares_of_the_highest_filled_state_percent": {"Te 5p": 92, "Se 4p": 5, "the rest": 3}, "shares_of_the_lowest_empty_state_percent": {"Te 5p": 33, "Sn 5s": 21, "Se 4p": 10, "Te 5s": 8, "the rest": 28}}, "ground_state": {"method": "r²SCAN+rVV10", "program": "our DFT code", "energy_above_hull_meV_per_atom": 3, "magnetic_order": "none"}, "notes_on_the_results": {"notes": ["Part of Sn 5p lies far down, among the s bands, which pull its lower mark down to −11.1 eV, and can pull its centre too, which comes out at −4.17 eV, so neither is given as a value."]}, "run_times": {"this_property": ["Our DFT code, r²SCAN+rVV10 single point with density of states (12 atoms, 4×4×4 k-mesh, 9×9×9 k-mesh for the density of states): 77 s on 16 vCPUs (AMD EPYC)."]}}